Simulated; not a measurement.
{"formula": "Y3Ga5ZrO14", "space_group": "P321", "property": "band gap", "method": {"name": "HSE06, without phonons or spin–orbit coupling, but for the values that name the coupling", "program": "dft", "known_error": "In our tests on crystals other than halides to which it gave 4 to 6 eV, HSE06 missed 14 measured band gaps by 0.4 eV on average, nearly always too narrow, and 28 edges of absorption by as much, either way."}, "notes": ["Coordinates of k are in the reciprocal axes of the conventional cell."], "structure": {"cell": {"a": 8.015, "c": 5.097}, "sites": [["Y", "3e", 0.4256, 0, 0], ["Ga", "2d", "1/3", "2/3", 0.4641], ["Ga", "3f", 0.7533, 0, 0.5], ["Zr", "1a", 0, 0, 0], ["O", "2d", "1/3", "2/3", 0.8182], ["O", "6g", 0.072, 0.2333, 0.7507], ["O", "6g", 0.1338, 0.6718, 0.2873]], "relaxed_in": "r²SCAN", "starting_structure": "a guess, made by putting other elements into another crystal's structure, and relaxing or resizing it with learned potentials"}, "values": {"band_gap_eV": 5.53, "gap_type": "direct", "valence_top_at": "Γ", "conduction_bottom_at": "Γ", "least_direct_gap_eV": 5.53, "band_gap_with_spin_orbit_eV": 5.53}, "ground_state": {"method": "r²SCAN", "program": "dft", "energy_above_hull_meV_per_atom": 80, "band_gap_eV": 4.46, "magnetic_order": "none"}, "notes_on_the_results": {"notes": ["The valence bands are as high at a point near k = (0.2, 0.2, 0), to within 0.01 eV.", "Spin–orbit coupling doesn't change the gap in r²SCAN on this structure, and so is taken not to change HSE06's."]}, "run_times": {"this_property": ["HSE06 single point with band energies (23 atoms, 36 k-points, bands at 3 k-points): 43 s on 16 vCPUs (AMD EPYC).", "r²SCAN+SOC single point with band energies (23 atoms, 36 k-points, with a search for the band edges over many further k-points): 53 s on 16 vCPUs (AMD EPYC).", "Together these used 26 vCPU-minutes.", "Of these, the runs added for a study of the band edges with spin–orbit coupling (methods run: r²SCAN+SOC) used 14 vCPU-minutes.", "A calculation may also rest on runs that weren't added for it."]}}